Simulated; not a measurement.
{"formula": "CsS2AtO8", "space_group": "C2/m", "property": "relaxed structure and formation energy", "method": {"name": "r²SCAN", "program": "our DFT code", "known_error": "On oxides and halides in our tests, it missed measured formation enthalpies by 0.07 eV per atom and volumes by 1% on average."}, "notes": ["The values with spin–orbit coupling rest on a further run, with no atom moved. All the others leave it out. In our tests on six compounds, our DFT code and VASP differed by 0.01 eV per atom on average in the coupling's effect on the formation energy.", "The hull is built from a list of measured and predicted phases of these elements, in the same method. Most of those were relaxed by a learned potential and then loosely by DFT, which in a few left the potential's cell as it was.", "A label such as O1 counts that element's sites, in the structure's order.", "Our list of phases has no other structure of this formula, so none was compared.", "Nearly all the compounds of At from which the hull is built are copies of like elements' compounds, so a missing competing phase is likelier than usual.", "Spin–orbit coupling, left out unless a result names it, is strong in At. In our r²SCAN tests it raised four astatides' formation energies by 0.2 eV per At atom, lowered KAtF₄'s by as much, and narrowed the astatides' gaps by up to 0.9 eV.", "Astatine has no stable isotope, so this crystal is radioactive.", "The gap in r²SCAN is typically 20 to 30% too narrow, by our tests."], "structure": {"cell": {"a": 10.021, "b": 5.338, "c": 9.313, "beta": 113.29}, "sites": [["Cs", "2a", 0, 0, 0], ["S", "4i", 0.4048, 0, 0.2595], ["At", "2c", 0, 0, 0.5], ["O", "4i", 0.2903, 0, 0.3161], ["O", "4i", 0.3622, 0, 0.0919], ["O", "8j", 0.0066, 0.2749, 0.3251]], "relaxed_in": "r²SCAN", "before_relaxation": {"source": "a guess, made by putting other elements into another crystal's structure, with its cell estimated from like compounds, by learned potentials and a fit to DFT's volumes", "space_group": "C2/m", "cell": {"a": 10.654, "b": 5.218, "c": 9.513, "beta": 116.27}, "sites": [["Cs", "2a", 0, 0, 0], ["S", "4i", 0.4039, 0, 0.2509], ["At", "2c", 0, 0, 0.5], ["O", "4i", 0.2973, 0, 0.3047], ["O", "4i", 0.36, 0, 0.0841], ["O", "8j", 0.0016, 0.2679, 0.317]]}}, "values": {"formation_energy_eV_per_atom": -1.353, "energy_above_hull_meV_per_atom": 0, "band_gap_eV": 3.03, "gap_is_direct": false, "least_direct_gap_eV": 3.19, "density_g_per_cm3": 3.88, "volume_Å3_per_atom": 19.06, "magnetic_order": "none", "formation_energy_with_spin_orbit_eV_per_atom": -1.371, "band_gap_with_spin_orbit_eV": 3.01, "least_direct_gap_with_spin_orbit_eV": 3.2, "dimensions_of_bonding": 3, "is_polar": false, "nearest_neighbours_Å": {"S–O": 1.44, "At–O": 2.21, "Cs–O": 3.22}, "neighbours": {"Cs": "12 O at 3.22 to 3.38 Å", "S": "4 O (1 at 1.44, 1 at 1.45 and 2 at 1.54 Å)", "At": "4 O at 2.21 Å", "O1": "1 S at 1.44 Å and 1 Cs at 3.22 Å", "O2": "1 S at 1.45 Å and 3 Cs (2 at 3.27 and 1 at 3.38 Å)", "O3": "1 S at 1.54 Å, 1 At at 2.21 Å (S–O–At 127°) and 1 Cs at 3.34 Å"}, "lowest_mixture_of_other_formulas": [{"formula": "Cs2S2O7", "space_group": "P-1", "share_of_atoms": 0.458, "formation_energy_eV_per_atom": -1.809, "structure_is_by_analogy": true}, {"formula": "S4At2O15", "space_group": "P1", "share_of_atoms": 0.292, "formation_energy_eV_per_atom": -1.031, "structure_is_by_analogy": true}, {"formula": "SAt2O6", "space_group": "C2/c", "share_of_atoms": 0.25, "formation_energy_eV_per_atom": -0.769, "structure_is_by_analogy": true}], "energy_above_that_mixture_meV_per_atom": -31}, "notes_on_the_results": {"notes": ["DFT reaches this structure both by itself and after a learned potential has taken the relaxation's first steps. No distortion of lower symmetry was looked for, except any that an order of spins or orbitals brings, so the crystal may be unstable against one.", "Through its 4 O, S shares corners with 2 At. Through its 4 O, At shares corners with 4 S. That count leaves out Cs.", "The formation energy is relative to bcc Cs, orthorhombic S₈, solid At₂ (a calculated form, as the solid has never been made) and O₂ molecules.", "The relaxed crystal is itself among the listed phases, one built by analogy with a form of CsS₂IO₈.", "No moments survive from a start with parallel spins.", "The band gap is indirect, from a point near k = (0, 0.58, 0) to the zone-boundary point k = (0, 0, 0.5). The least direct gap lies at a point near k = (0.03, 0.52, −0.01). Here k is in the reciprocal axes of the conventional cell."]}, "run_times": {"relaxation_and_ground_state": ["The learned potential PET-MAD, first guess at the structure, which DFT may not use (12 atoms): 11 s on 4 vCPUs (AMD EPYC).", "Our DFT code, r²SCAN single point, 4 runs (12 atoms): from 7 s (30 k-points) to 50 s (60 k-points, spin-polarised) on 4 vCPUs (Intel Xeon), summing to 2.1 min.", "Our DFT code, r²SCAN relaxation, 2 runs (12 atoms): 48 s (60 k-points, 14 steps) and 56 s (50 k-points, 20 steps) on 16 vCPUs (Intel Xeon).", "Our DFT code, r²SCAN relaxation (12 atoms, 30 k-points, 6 steps): 43 s on 4 vCPUs (Intel Xeon).", "Our DFT code, r²SCAN single point with band energies (12 atoms, 60 k-points, bands at 99 k-points): 5 s on 16 vCPUs (AMD EPYC).", "Our DFT code, r²SCAN single point with band energies (12 atoms, 60 k-points, bands at 39 k-points): 25 s on 4 vCPUs (Intel Xeon).", "Our DFT code, r²SCAN+SOC single point with band energies (12 atoms, 30 k-points, bands at 14 k-points): 30 s on 16 vCPUs (Intel Xeon).", "Together these used 51 vCPU-minutes."]}}